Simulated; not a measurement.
{"formula": "SrNb3Se6", "space_group": "P6_3/mcm", "property": "orbital make-up of the electronic states", "method": {"name": "r²SCAN+rVV10, with Löwdin's projections of the states", "program": "our DFT code", "known_error": "In our tests on 61 crystals, our DFT code and VASP agreed within 0.05 eV on a centre and 1 point on a share nine times in ten, but another choice of orbitals often changes a share by 10 to 60% of itself, and typically moves a centre by 0.1 eV, or by 0.3 for an early metal's d and 0.7 for a metal's p."}, "notes": ["Our DFT code projects the states on free atoms' orbitals, made orthogonal by Löwdin's method, and our own script averages over energy, so counts and shares are approximate.", "A shell's centre is the mean energy of the middle 80% of its filled states, over all its element's atoms, and its marks are the means around their 10% and 90% points. Its count includes its share of the bonds, so a formally empty shell has one too.", "Energies are from the Fermi level, and states are counted down to −17 eV. A shell may have gaps between its marks, so its centre is a mean and needn't be a level. Weight in a distant band can pull a mark far out, and the centre too.", "Densities of states are of both spins, and are converged to about 5%, except beside narrow peaks and in dips. Those at the Fermi level are averaged over about 0.1 eV, so beside a steep edge they take in its tail.", "The rest of the states lies in shells that aren't named, such as most elements' outer s, or in no orbital, as between the atoms. Most metals' empty p shells aren't projected on, so their neighbours' counts and shares take in part of that weight.", "The empty d shell of Sr is projected on for the shares, and not for the counts.", "The d shell of Sr is wide enough to take in part of the neighbours' states, so its weight at the Fermi level can be too high.", "These states are calculated without spin–orbit coupling, which would split Se 4p."], "values": {"filled_shells": {"Nb 4d": {"electrons_per_atom": 4.2, "centre_eV": -2.56, "lower_mark_eV": null, "upper_mark_eV": -0.3}, "Se 4p": {"electrons_per_atom": 4.5, "centre_eV": -3.29, "lower_mark_eV": -5.1, "upper_mark_eV": -1.7}}, "states_at_the_fermi_level_per_eV_per_atom": 0.42, "mean_states_per_eV_per_atom_in_ranges_from_the_fermi_level": {"−1.5 to 0 eV": 0.38, "−0.3 to 0 eV": 0.64, "0 to 0.3 eV": 0.29, "0 to 1.5 eV": 0.067}, "shares_at_the_fermi_level_percent": {"Nb 4d": 78, "Se 4p": 15, "Sr 4d": 3, "the rest": 5}, "states_at_the_fermi_level_per_eV_per_atom_of_its_element": {"Sr 4d": 0.11, "Nb 4d": 1.11, "Se 4p": 0.1}}, "structure": {"cell": {"a": 6.051, "c": 15.607}, "sites": [["Sr", "2b", 0, 0, 0], ["Nb", "2a", 0, 0, 0.25], ["Nb", "4c", "1/3", "2/3", 0.25], ["Se", "12k", 0.3383, 0, 0.1441]], "relaxed_in": "r²SCAN+rVV10", "starting_structure": "a guess, made by putting other elements into another crystal's structure, and relaxing or resizing it with learned potentials"}, "ground_state": {"method": "r²SCAN+rVV10", "program": "our DFT code", "energy_above_hull_meV_per_atom": 0, "magnetic_order": "none"}, "notes_on_the_results": {"notes": ["Part of Nb 4d lies far down, among the s bands, which pull its lower mark down to −7.8 eV, so that isn't given as a value.", "Within 1.5 eV of the Fermi level the density of states, per eV and atom and averaged over about 0.1 eV, is highest (1.06) at −0.40 eV. It stays above half of that from −0.58 to −0.08 eV. Unaveraged, it is under 0.002, as in a gap or a very light band, from about +0.53 to +1.48 eV."]}, "run_times": {"this_property": ["Our DFT code, r²SCAN+rVV10 single point with density of states, 2 runs (20 atoms, 147 k-points, 845-point k-mesh for the density of states): 71 s to 1.7 min each on 16 vCPUs (Intel Xeon).", "Of these, the runs added for the analysis of the shells (methods run: r²SCAN+rVV10) used 27 vCPU-minutes.", "Of these, the runs added for the analysis of the Fermi level (methods run: r²SCAN+rVV10) used 19 vCPU-minutes.", "A calculation may also rest on runs that weren't added for it."]}}